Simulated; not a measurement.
{"formula": "Sr2Zn7F18", "space_group": "P-1", "property": "effective masses", "method": {"name": "r²SCAN without spin–orbit coupling or phonons, as the bare bands' conductivity masses, averaged over each edge's carriers at 300 K", "program": "The DFT code and BoltzTraP2 26.3.1", "known_error": "We have no test on bands as narrow as its holes', whose masses depend strongly on the functional, and whose real carriers often hop as small polarons, while in our tests the electrons' masses of 12 semiconductors were 8% off HSE06's."}, "notes": ["A carrier's mass is the harmonic mean over directions.", "The distance to the next band is the least at one k-point, among the states within 0.1 eV of the edge.", "Coordinates of k are in the reciprocal axes of the conventional cell.", "The remaining notes are on the crystal's structure and ground state.", "The gap of a halide in r²SCAN is typically 25 to 35% too narrow, by our tests."], "structure": {"cell": {"a": 6.853, "b": 7.215, "c": 7.392, "alpha": 94.55, "beta": 93.98, "gamma": 115.88}, "sites": [["Sr", "2i", 0.3188, 0.7005, 0.1262], ["Zn", "1a", 0, 0, 0], ["Zn", "2i", 0.1817, 0.3779, 0.7017], ["Zn", "2i", 0.1994, 0.8728, 0.6769], ["Zn", "2i", 0.392, 0.2738, 0.375], ["F", "2i", 0.0696, 0.286, 0.9367], ["F", "2i", 0.0829, 0.1169, 0.2687], ["F", "2i", 0.1175, 0.7666, 0.4179], ["F", "2i", 0.1218, 0.616, 0.7956], ["F", "2i", 0.2975, 0.0215, 0.9495], ["F", "2i", 0.3116, 0.1806, 0.627], ["F", "2i", 0.313, 0.5107, 0.475], ["F", "2i", 0.4858, 0.0617, 0.3097], ["F", "2i", 0.4939, 0.5556, 0.8296]], "relaxed_in": "r²SCAN", "starting_structure": "a guess, made by putting other elements into another crystal's structure, and relaxing or resizing it with learned potentials"}, "values": {"electron_mass_mₑ": 0.5, "electron_masses_by_direction_mₑ": {"at 12° from [101]": 0.51, "across that direction": 0.49}, "electron_density_of_states_mass_mₑ": 0.49, "effective_density_of_conduction_states_at_300_K_per_cm3": 8.7e+18, "conduction_bottom_at": "Γ", "distance_to_the_next_conduction_band_eV": 2.79, "hole_mass_mₑ": 9.4, "hole_masses_by_direction_mₑ": {"at 7° from b": 6.2, "at 23° from [111]": 10, "at 6° from [10−1]": 16}, "hole_density_of_states_mass_mₑ": 17, "effective_density_of_valence_states_at_300_K_per_cm3": 1.8e+21, "valence_top_at": "zone-boundary point k = (0.5, 0, −0.5)", "distance_to_the_next_valence_band_eV": 0.0}, "ground_state": {"method": "r²SCAN", "program": "dft", "energy_above_hull_meV_per_atom": 21, "magnetic_order": "none"}, "run_times": {"this_property": ["r²SCAN single point with band energies, 6 runs (27 atoms, 36 k-points): from 8 s (bands at 1 k-point) to 36 s (bands at 320 k-points) on 16 vCPUs (AMD EPYC), summing to 2.5 min.", "BoltzTraP2, band interpolation and Boltzmann transport (27 atoms, 9 bands, 615 irreducible k-points): 12 s on 4 vCPUs (AMD EPYC).", "Together these used 41 vCPU-minutes."]}}